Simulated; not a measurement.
{"formula": "Fr3NbF7", "space_group": "Cm", "property": "magnetic ordering temperature, exchange couplings and magnons", "method": {"name": "r²SCAN fit to collinear orders' energies, with a classical Monte Carlo", "program": "The DFT code and UppASD 6.0.2", "known_error": "On insulators in our tests, it came within a quarter of the measured ordering temperature for 8 of 17, and was mostly too high."}, "notes": ["These values belong to the calculated collinear order, which may well not be the real one, and another order would have others.", "The couplings are from the energies of collinear orders, with the relaxed crystal held. 10 runs were made, in cells of up to 22 atoms. The k-meshes have 40 to 48 points.", "The values leave out spin–orbit coupling.", "The remaining notes are on the crystal's structure and ground state.", "Nearly all the compounds of Fr from which the hull is built are copies of like elements' compounds, so a missing competing phase is likelier than usual.", "r²SCAN can choose the wrong magnetic order, or give one to a crystal that really has none."], "caution": "The crystal's structure or ground state is in some doubt; see the notes after the results.", "values": {"curie_temperature_K": null}, "structure": {"cell": {"a": 9.289, "b": 9.114, "c": 7.385, "beta": 123.77}, "sites": [["Fr", "2a", 0, 0, 0], ["Fr", "4b", 0.0036, 0.2606, 0.4933], ["Nb", "2a", 0.4591, 0, 0.9602], ["F", "2a", 0.1897, 0, 0.7621], ["F", "2a", 0.372, 0, 0.16], ["F", "2a", 0.6131, 0, 0.8432], ["F", "4b", 0.1317, 0.3522, 0.1811], ["F", "4b", 0.3884, 0.1978, 0.7967]], "relaxed_in": "r²SCAN", "starting_structure": "a guess, made by putting other elements into another crystal's structure, with its cell estimated from like compounds, by learned potentials and a fit to DFT's volumes"}, "ground_state": {"method": "r²SCAN", "program": "dft", "energy_above_hull_meV_per_atom": 30, "magnetic_order": "ferromagnetic", "kind_of_order_is_decided_in_this_method": false}, "notes_on_the_results": {"notes": ["They are fitted to E = −Σ J e·e over pairs of unit vectors, so a positive J favours parallel spins. There are 5 couplings, out to 9.1 Å, which take in those of longer bonds. They have as many terms as there are energies, so nothing tests the fit. The spins are Nb 1.0 μB, by the orders' net moments.", "No coupling reaches 0.01 meV, so its spins are as good as free, and there are no values.", "The remaining notes are on the crystal's structure and ground state.", "The magnetic order is undecided, since the lowest states are too close to rank with confidence.", "Without a U, the gap in r²SCAN of a compound with moments on an open d shell can be several times too narrow."]}, "run_times": {"this_property": ["r²SCAN single point, 10 runs (22 atoms, spin-polarised): from 59 s to 2.8 min (both of those: 48 k-points) on 16 vCPUs (Intel Xeon), summing to 17 min."]}}